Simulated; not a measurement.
{"property": "nucleation of a metal on a surface: a small cluster, flat against heaped", "metal": "Mo", "atoms": 6, "substrate": "bare AlN(10-10)", "series": ["Mo clusters on bare AlN(10-10), by the number of atoms", "Clusters of 6 atoms on bare AlN(10-10), by the metal", "Clusters of 6 Mo atoms, by the substrate"], "slab": "The slab was cut from the bulk crystal, with 4 bilayers and a bare, relaxed back. The lowest 2 are held. Its cell has 96 atoms.", "method": "Plane-wave PAW DFT, with a dipole correction, a 2×2 k-mesh and 0.03 eV of Gaussian smearing, from which the energies are extrapolated to none. r²SCAN+rVV10 (cutoff 510 eV) chose the structures. PBEsol (510 eV) and rev-vdW-DF2 (510 eV) relaxed those again wherever they give a value, with no wider search. All are on r²SCAN+rVV10's lattice. HSE06+D3(BJ) (510 eV) gives single points on r²SCAN+rVV10's structures. In the DFT code each final energy had a search for lower electronic states with collinear spins, which doesn't try every magnetic order. There is no spin–orbit, zero-point or thermal term, and no vibrations were calculated. The free atom is in each method's lowest state, which needn't be the real atom's.", "search": "The learned potentials PET-MAD-S v1.6.0 and PET-OMat-S v1.0.0 (with D3) and a third one relaxed 510 random, grown and altered starts, and any that split or came within 4.3 Å of its periodic image was dropped. r²SCAN+rVV10 at 450 eV on a 1×1 k-mesh shifted off Γ began to relax 24 of their low structures, and went on with 7, of which 4 had the full settings. A potential also chose some of the relaxations' steps, but every structure here ends on DFT's own forces (at most 0.06 eV/Å, or 0.08 in the other relaxed methods).", "definitions": "A cluster is heaped if an atom sits on top of others, or stands over 1.2 Å above one and clearly further from the slab, so an upright one counts. Any other is called flat, and can be tilted, puckered or even three-dimensional. Either may be a saddle. One under which a bond of the slab has parted counts apart, as reacted. Reactions, alloying and defects weren't searched for. But for their difference, the energies are of the lower of flat and heaped, and a positive binding is a gain.", "known_errors": "This method missed our own marks against measurements. In r²SCAN+rVV10, dimers' binding on metals had a median error of 47% (0.09 eV; always guessing the measured median gives 34%), too strong in 6 of 14, with the right sign in 10 of 11 changes over 0.1 eV. Lone atoms' binding, nearly all on metals, had a median error of 26% (0.53 eV; always guessing the measured median gives 15%), too strong in 21 of 26, with the right sign in 48 of 62 changes over 0.1 eV. Whether the flat cluster of six is the lower gave the observed wetting in 50 of 59 pairs, and wrongly said 'wets' in 9 and 'does not wet' in 0, while guessing that metals alone are wetted gets 50. No nitride, silica or passivated face was among these. A search of twice the effort from another seed, on 25 random pairs of this sort, ended over 0.1 eV lower for 8 of 129 structures and as much higher for 1 (by at most 1.2 eV, or 11% of that one's binding against free atoms). It found 6 forms that the first hadn't, and missed 3. With a denser mesh (and a metal one layer thicker) or a wider sheet, the binding per atom of 12 clusters of four against free atoms moved by at most 0.09 eV (2%). Heaped less flat moved by at most 0.11 eV (10% of its mean size), but for one case whose new search missed the lowest heap, by 2.0 eV.", "doubts": ["Some of these results are doubtful; see the notes after them."], "note": "Its flat form's atoms differ in height by 0.9 Å, so that form isn't a level layer.", "energies_eV": {"heaped less flat, for the whole cluster (positive if flat is lower)": {"r²SCAN+rVV10": 0.89, "PBEsol": 0.69, "rev-vdW-DF2": 0.68, "HSE06+D3(BJ)": 1.01}, "binding per atom, against lone adatoms": {"r²SCAN+rVV10": 1.87, "PBEsol": 2.24, "rev-vdW-DF2": 2.17, "HSE06+D3(BJ)": 1.74}, "binding of the last atom, against a lone adatom": {"r²SCAN+rVV10": 2.58, "PBEsol": 3.09, "rev-vdW-DF2": 2.97}, "energy per atom over the bulk metal": {"r²SCAN+rVV10": 1.93, "PBEsol": 1.94, "rev-vdW-DF2": 1.83}, "binding per atom, against free atoms": {"r²SCAN+rVV10": 4.06, "PBEsol": 5.18, "rev-vdW-DF2": 4.93, "HSE06+D3(BJ)": 4.09}, "binding against two clusters, of 4 and 2 atoms": {"r²SCAN+rVV10": 2.77, "PBEsol": 3.08, "rev-vdW-DF2": 2.95, "HSE06+D3(BJ)": 2.53}, "binding against two clusters, of 3 and 3 atoms": {"r²SCAN+rVV10": 3.09, "PBEsol": 3.25, "rev-vdW-DF2": 3.05}}, "agreement_on_the_sign": {"heaped less flat, for the whole cluster (positive if flat is lower)": "all 4 methods agree", "binding per atom, against lone adatoms": "all 4 methods agree"}, "structures_in_r²SCAN+rVV10": {"surface_cell_ang": [[10.56, 0.0], [-4.69, 8.77]], "flat": {"shape": "three-dimensional", "raised_atoms": 0, "distances_between_neighbours_ang": [2.17, 2.23, 2.35, 2.48, 2.49, 2.51, 2.55, 2.85, 2.87], "each_atom's_nearest_in_the_slab_ang": ["N 2.09", "Al 2.80", "N 2.09", "N 2.02", "N 2.03", "Al 2.65"], "heights_over_the_clean_slab's_highest_atom_but_H_ang": [1.97, 2.73, 1.99, 1.87, 1.91, 2.69], "largest_move_of_a_slab_atom_but_H_ang": 0.35, "bader_charge_e": 0.47, "atoms'_Hirshfeld_moments_muB": [0.4, -1.2, -0.9, 0.4, 0.0, 0.4], "moment_of_the_cell_muB": 0.0, "highest_filled_and_lowest_empty_level_on_the_mesh_from_the_vacuum_eV": [-3.98, -3.69], "binding_within_the_cluster_lifted_off_and_frozen_eV": 12.95, "binding_of_that_frozen_cluster_to_the_slab_eV": 11.41, "distance_to_its_periodic_image_ang": 5.3, "atoms_from_its_middle_ang": ["Mo -0.09 -2.68 -0.23", "Mo -0.64 -0.31 0.54", "Mo 1.79 -1.59 -0.21", "Mo -2.25 1.42 -0.32", "Mo -0.25 2.41 -0.28", "Mo 1.45 0.76 0.50"], "nearest_slab_atoms_ang": ["N -2.48 0.99 -2.29", "N 0.19 2.46 -2.26", "N -0.15 -3.38 -2.19", "N 2.57 -1.94 -2.12", "Al 1.13 0.79 -2.13", "Al -1.54 -0.65 -2.10", "Al 0.93 -2.11 -3.06", "Al -1.44 2.28 -3.11", "Al 0.75 -5.03 -2.13", "Al 3.45 -3.60 -2.14", "Al -4.18 0.79 -3.00", "Al -1.83 -3.60 -2.98"]}, "heaped": {"shape": "three-dimensional", "raised_atoms": 1, "distances_between_neighbours_ang": [2.2, 2.22, 2.38, 2.44, 2.45, 2.46, 2.49, 2.8, 2.86, 3.14], "each_atom's_nearest_in_the_slab_ang": ["Al 3.83", "N 2.16", "N 2.33", "N 2.08", "N 2.03", "Al 2.80"], "heights_over_the_clean_slab's_highest_atom_but_H_ang": [3.58, 2.05, 1.95, 1.9, 1.96, 2.73], "largest_move_of_a_slab_atom_but_H_ang": 0.32, "bader_charge_e": 0.66, "atoms'_Hirshfeld_moments_muB": [-0.2, 0.5, 0.6, -0.9, -0.2, 0.2], "moment_of_the_cell_muB": 0.0, "highest_filled_and_lowest_empty_level_on_the_mesh_from_the_vacuum_eV": [-3.55, -3.09], "binding_within_the_cluster_lifted_off_and_frozen_eV": 13.52, "binding_of_that_frozen_cluster_to_the_slab_eV": 9.96, "distance_to_its_periodic_image_ang": 5.9, "atoms_from_its_middle_ang": ["Mo -0.33 -0.17 1.22", "Mo -2.04 0.73 -0.31", "Mo -0.55 -2.04 -0.41", "Mo 1.58 -1.46 -0.46", "Mo -0.30 2.11 -0.40", "Mo 1.64 0.84 0.37"], "nearest_slab_atoms_ang": ["N -0.05 2.30 -2.40", "N 2.31 -2.07 -2.31", "N -2.73 0.82 -2.35", "N -0.44 -3.46 -2.25", "Al -1.81 -0.80 -2.48", "Al 0.89 0.62 -2.32", "Al 0.66 -2.26 -3.22", "Al -1.72 2.11 -3.22", "N -0.17 -0.58 -3.34", "Al 3.17 -3.75 -2.28", "Al 3.43 -0.80 -3.15"]}}, "states_in_HSE06+D3(BJ)": {"flat": {"moment_of_the_cell_muB": 0.0, "highest_filled_and_lowest_empty_level_on_the_mesh_from_the_vacuum_eV": [-4.06, -3.5]}, "heaped": {"moment_of_the_cell_muB": 0.0, "highest_filled_and_lowest_empty_level_on_the_mesh_from_the_vacuum_eV": [-3.59, -2.85]}, "clean slab": {"band_edges_from_the_vacuum_on_a_2x2_mesh_through_Gamma_eV": [-6.3, -2.43]}, "D3's_part_of_heaped_less_flat_which_can_jump_with_coordination_eV": 0.18}, "lone_adatom": {"binding_against_the_free_atom_eV": {"r²SCAN+rVV10": 2.19, "PBEsol": 2.94, "rev-vdW-DF2": 2.76, "HSE06+D3(BJ)": 2.35}, "in_r²SCAN+rVV10": {"each_atom's_nearest_in_the_slab_ang": ["N 2.11, N 2.11"], "heights_over_the_clean_slab's_highest_atom_but_H_ang": [1.53], "largest_move_of_a_slab_atom_but_H_ang": 0.3, "bader_charge_e": 0.19, "atoms'_Hirshfeld_moments_muB": [2.3], "moment_of_the_cell_muB": 2.0, "highest_filled_and_lowest_empty_level_on_the_mesh_from_the_vacuum_eV": [-3.8, -2.63]}}, "free_atom's_unpaired_electrons": {"r²SCAN+rVV10": 6.0, "PBEsol": 6.0, "rev-vdW-DF2": 6.0, "HSE06+D3(BJ)": 6.0}, "bulk_metal_cohesive_energy_eV": {"r²SCAN+rVV10": 5.99, "PBEsol": 7.12, "rev-vdW-DF2": 6.76}, "clean_slab_in_r²SCAN+rVV10": {"band_edges_from_the_vacuum_on_a_2x2_mesh_through_Gamma_eV": [-5.83, -2.68]}, "other_runs": "Those of the lone adatom, the clean slab and the other references are in this pair's record of two atoms, and each smaller cluster's in its own.", "notes_on_the_results": {"doubts": ["With 5 and 6 Mo a learned potential gave a lower structure that came too near its periodic image, such as an endless chain, so a larger cell may hold a lower and longer shape.", "The program questioned the state or energy of the flat cluster in rev-vdW-DF2 (unconfirmed_state) and the heaped cluster in HSE06+D3(BJ) (dispersion_reference_change, unconfirmed_state)."]}, "run_times": ["relaxations with a learned potential, and not DFT, 5 runs (102 atoms): 1 to 29 s each on one shared H100.", "search for a cluster's structures on the learned potential PET-MAD-S v1.6.0 (102 atoms): 802 s on 8 vCPUs (AMD EPYC).", "search for a cluster's structures on the learned potential PET-OMat-S v1.0.0 (102 atoms): 1,197 s on 8 vCPUs (AMD EPYC).", "r²SCAN+rVV10 points of a first look at a cluster, in the DFT code, 12 runs (102 atoms): 166 to 535 s each on 8 vCPUs (AMD EPYC, Intel Xeon).", "r²SCAN+rVV10 points of a first look at a cluster (first steps chosen on PET-MAD-S v1.6.0, corrected to them), in the DFT code, 6 runs (102 atoms): 279 to 439 s each on 8 vCPUs (AMD EPYC, Intel Xeon).", "r²SCAN+rVV10 points of a first look at a cluster (first steps chosen on PET-OMat-S v1.0.0, corrected to them), in the DFT code, 6 runs (102 atoms): 191 to 566 s each on 8 vCPUs (AMD EPYC, Intel Xeon).", "r²SCAN+rVV10 points that relax a cluster (first steps chosen on PET-OMat-S v1.0.0, corrected to them), in the DFT code, 2 runs (102 atoms): 199 to 455 s each on 8 vCPUs (AMD EPYC, Intel Xeon).", "r²SCAN+rVV10 points that relax a cluster (first steps chosen on PET-MAD-S v1.6.0, corrected to them), in the DFT code, 3 runs (102 atoms): 263 to 499 s each on 8 vCPUs (AMD EPYC, Intel Xeon).", "r²SCAN+rVV10 points that relax a cluster, in the DFT code, 2 runs (102 atoms): 152 to 431 s each on 8 vCPUs (AMD EPYC, Intel Xeon).", "r²SCAN+rVV10 points that relax a cluster, with the search for lower states (first steps chosen on PET-OMat-S v1.0.0, corrected to them), in the DFT code, 2 runs (102 atoms): 657 to 999 s each on 16 vCPUs (AMD EPYC).", "r²SCAN+rVV10 points that relax a cluster, with the search for lower states (first steps chosen on PET-MAD-S v1.6.0, corrected to them), in the DFT code (102 atoms): 857 s on 16 vCPUs (Intel Xeon).", "r²SCAN+rVV10 points that relax a cluster, with the search for lower states, in the DFT code (102 atoms): 925 s on 16 vCPUs (Intel Xeon).", "PBEsol points that relax a cluster, with the search for lower states (first steps chosen on PET-OMat-S v1.0.0, corrected to them), in the DFT code (102 atoms): 748 s on 16 vCPUs (Intel Xeon).", "rev-vdW-DF2 points that relax a cluster, with the search for lower states (first steps chosen on PET-OMat-S v1.0.0, corrected to them), in the DFT code (102 atoms): 755 s on 16 vCPUs (AMD EPYC).", "HSE06+D3(BJ) single point of a cluster on its slab, with the search for lower states, in the DFT code, 2 runs (102 atoms): 92 to 115 s each on one H200.", "r²SCAN+rVV10 single points of a cluster lifted off its slab, with the search for lower states, in the DFT code, 2 runs (6 atoms): 258 to 314 s each on 8 vCPUs (AMD EPYC).", "PBEsol points that relax a cluster, with the search for lower states, in the DFT code (102 atoms): 355 s on 16 vCPUs (Intel Xeon).", "rev-vdW-DF2 points that relax a cluster, with the search for lower states, in the DFT code (102 atoms): 947 s on 16 vCPUs (Intel Xeon)."]}